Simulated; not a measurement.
{"formula": "GeTa2Te4", "space_group": "P2_1/c", "property": "orbital make-up of the electronic states", "method": {"name": "r²SCAN+rVV10, with Löwdin's projections of the states", "program": "our DFT code", "known_error": "In our tests on 61 crystals, our DFT code and VASP agreed within 0.05 eV on a centre and 1 point on a share nine times in ten, but another choice of orbitals often changes a share by 10 to 60% of itself, and typically moves a centre by 0.1 eV, or by 0.3 for an early metal's d and 0.7 for a metal's p."}, "notes": ["Our DFT code projects the states on free atoms' orbitals, made orthogonal by Löwdin's method, and our own script averages over energy, so counts and shares are approximate.", "A shell's centre is the mean energy of the middle 80% of its filled states, over all its element's atoms, and its marks are the means around their 10% and 90% points. Its count includes its share of the bonds, so a formally empty shell has one too.", "Energies are from the Fermi level, and states are counted down to −17 eV. A shell may have gaps between its marks, so its centre is a mean and needn't be a level. Weight in a distant band can pull a mark far out, and the centre too.", "Densities of states are of both spins, and are converged to about 5%, except beside narrow peaks and in dips. Those at the Fermi level are averaged over about 0.1 eV, so beside a steep edge they take in its tail.", "The rest of the states lies in shells that aren't named, such as most elements' outer s, or in no orbital, as between the atoms. Most metals' empty p shells aren't projected on, so their neighbours' counts and shares take in part of that weight.", "These states are calculated without spin–orbit coupling, which would split Ta 5d and Te 5p."], "caution": "The crystal's structure or ground state is in some doubt; see the notes after the results.", "values": {"filled_shells": {"Ge 4s": {"electrons_per_atom": 1.5, "centre_eV": -9.34, "lower_mark_eV": -13.3, "upper_mark_eV": -3.5}, "Ge 4p": {"electrons_per_atom": 2.7, "centre_eV": null, "lower_mark_eV": null, "upper_mark_eV": -2.1}, "Ta 5d": {"electrons_per_atom": 4.1, "centre_eV": -2.95, "lower_mark_eV": null, "upper_mark_eV": -0.9}, "Te 5s": {"electrons_per_atom": 1.8, "centre_eV": -11.75, "lower_mark_eV": -13.2, "upper_mark_eV": -6.4}, "Te 5p": {"electrons_per_atom": 4.1, "centre_eV": -3.53, "lower_mark_eV": -6.1, "upper_mark_eV": -1.7}}, "states_at_the_fermi_level_per_eV_per_atom": 0.029, "mean_states_per_eV_per_atom_in_ranges_from_the_fermi_level": {"−1.5 to 0 eV": 0.31, "−0.3 to 0 eV": 0.06, "0 to 0.3 eV": 0.078, "0 to 1.5 eV": 0.36}, "shares_at_the_fermi_level_percent": {"Ta 5d": 61, "Te 5p": 25, "Ge 4p": 4, "Ge 4s": 3, "Te 5s": 3, "the rest": 4}, "states_at_the_fermi_level_per_eV_per_atom_of_its_element": {"Ge 4s": 0.007, "Ge 4p": 0.008, "Ta 5d": 0.063, "Te 5s": 0.001, "Te 5p": 0.013}}, "structure": {"cell": {"a": 6.471, "b": 7.904, "c": 15.128, "beta": 107.49}, "sites": [["Ge", "4e", 0.25, 0.1251, 0.2504], ["Ta", "4e", 0.1439, 0.0335, 0.7497], ["Ta", "4e", 0.3562, 0.7164, 0.75], ["Te", "4e", 0.0567, 0.2426, 0.3815], ["Te", "4e", 0.127, 0.7405, 0.3812], ["Te", "4e", 0.373, 0.5089, 0.1184], ["Te", "4e", 0.4423, 0.0088, 0.119]], "relaxed_in": "r²SCAN+rVV10", "starting_structure": "a guess, made by putting other elements into another crystal's structure, and relaxing or resizing it with learned potentials"}, "ground_state": {"method": "r²SCAN+rVV10", "program": "our DFT code", "energy_above_hull_meV_per_atom": 0, "magnetic_order": "none"}, "notes_on_the_results": {"notes": ["Part of Ge 4p lies far down, among the s bands, which pull its lower mark down to −11.3 eV, and can pull its centre too, which comes out at −4.78 eV, so neither is given as a value.", "Part of Ta 5d lies far down, among the s bands, which pull its lower mark down to −7.9 eV, so that isn't given as a value.", "Within 1.5 eV of the Fermi level the density of states, per eV and atom and averaged over about 0.1 eV, is highest (0.99) at the upper end of that range. Within 1.5 eV of the Fermi level it is lowest (0.027) at −0.05 eV.", "The remaining notes are on the crystal's structure and ground state.", "The ground state's bands, in r²SCAN+rVV10, touch or overlap only slightly, and that functional can close a real gap."]}, "run_times": {"this_property": ["Our DFT code, r²SCAN+rVV10 single point with density of states (28 atoms, 90 k-points, 450-point k-mesh for the density of states): 3.8 min on 16 vCPUs (AMD EPYC)."]}}